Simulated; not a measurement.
{"formula": "RbScCl4", "space_group": "Pbcn", "property": "orbital make-up of the electronic states", "method": {"name": "r²SCAN+rVV10, with Löwdin's projections of the states", "program": "our DFT code", "known_error": "In our tests on 61 crystals, our DFT code and VASP agreed within 0.05 eV on a centre and 1 point on a share nine times in ten, but another choice of orbitals often changes a share by 10 to 60% of itself, and typically moves a centre by 0.1 eV, or by 0.3 for an early metal's d and 0.7 for a metal's p."}, "notes": ["Our DFT code projects the states on free atoms' orbitals, made orthogonal by Löwdin's method, and our own script averages over energy, so counts and shares are approximate.", "A shell's centre is the mean energy of the middle 80% of its filled states, over all its element's atoms, and its marks are the means around their 10% and 90% points. Its count includes its share of the bonds, so a formally empty shell has one too.", "Energies are from the valence-band top, and states are counted down to −17 eV. A shell may have gaps between its marks, so its centre is a mean and needn't be a level. Weight in a distant band can pull a mark far out, and the centre too.", "The shares of the highest filled and the lowest empty state are means over any states that are degenerate with them. Those within 0.3 eV can differ, since a flatter band nearby can outweigh that state.", "The rest of the states lies in shells that aren't named, such as most elements' outer s, or in no orbital, as between the atoms. Most metals' empty p shells aren't projected on, so their neighbours' counts and shares take in part of that weight.", "The d shell of Sc is wide enough to take in part of the neighbours' states, so its weight in the filled states can be too high.", "These states are calculated without spin–orbit coupling, which would split Rb 4p.", "The remaining notes are on the crystal's structure and ground state.", "The gap of a halide in r²SCAN+rVV10 is typically 25 to 35% too narrow, by our tests."], "structure": {"cell": {"a": 7.251, "b": 16.755, "c": 6.404}, "sites": [["Rb", "4c", 0, 0.1703, 0.25], ["Sc", "4c", 0, 0.4338, 0.25], ["Cl", "8d", 0.189, 0.4546, 0.5752], ["Cl", "8d", 0.2171, 0.3351, 0.1349]], "relaxed_in": "r²SCAN+rVV10", "starting_structure": "a guess, made by putting other elements into another crystal's structure, and relaxing or resizing it with learned potentials"}, "values": {"filled_shells": {"Rb 4p": {"electrons_per_atom": 6.0, "centre_eV": -8.15, "lower_mark_eV": -8.2, "upper_mark_eV": -8.1}, "Sc 3d": {"electrons_per_atom": 1.5, "centre_eV": null, "lower_mark_eV": null, "upper_mark_eV": -0.7}, "Cl 3p": {"electrons_per_atom": 5.5, "centre_eV": -1.15, "lower_mark_eV": -2.4, "upper_mark_eV": -0.2}}, "shares_within_0.3_eV_of_the_valence_band_top_percent": {"Cl 3p": 98, "Sc 3d": 1, "the rest": 1}, "shares_within_0.3_eV_of_the_conduction_band_bottom_percent": {"Sc 3d": 87, "Cl 3p": 9, "the rest": 4}, "shares_of_the_highest_filled_state_percent": {"Cl 3p": 99, "the rest": 1}, "shares_of_the_lowest_empty_state_percent": {"Sc 3d": 88, "Cl 3p": 7, "the rest": 5}}, "ground_state": {"method": "r²SCAN+rVV10", "program": "our DFT code", "energy_above_hull_meV_per_atom": 39, "magnetic_order": "none"}, "notes_on_the_results": {"notes": ["Part of Sc 3d lies far down, among the s bands, which pull its lower mark down to −10.4 eV, and can pull its centre too, which comes out at −2.26 eV, so neither is given as a value.", "The highest energy at which Rb 4p holds most of the states is −8.04 eV, and the next band begins 5.10 eV above that."]}, "run_times": {"this_property": ["Our DFT code, r²SCAN+rVV10 single point with density of states (24 atoms, 48 k-points, 288-point k-mesh for the density of states): 64 s on 16 vCPUs (AMD EPYC)."]}}